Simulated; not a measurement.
{"material": "amorphous Si₇₄Al₂₆ oxynitride with 35% N", "family": "silicate, aluminate and oxynitride glasses", "design": {"Al": 26, "Mg": 0, "Sr": 0, "La": 0, "Y": 0, "Sc": 0, "Ta": 0, "Ti": 0, "nitrogen": 35}, "nominal_atomic_percent": {"Si": 28.55, "Al": 10.03, "O": 39.92, "N": 21.49}, "method": "One small cell of this glass, which a learned potential quenched from the melt. r²SCAN in the DFT code relaxed the atoms without spin, in a cell whose volume the potential had set, and HSE06 was run on the result. A gap lies between a cell's highest filled and lowest empty levels at Γ, so tail and defect states count. The formation energy is from the elements' crystals and O₂ and N₂ molecules, with no correction. The quench is many orders of magnitude faster than any real melt's, and the glass has no hydrogen or pores, so a deposited film may be denser or lighter. This composition may crystallise, unmix or lose nitrogen when it is really melted.", "check_against_measurements": "None of these values has been checked against measurements.", "atoms_in_the_cell": {"Al": 8, "N": 18, "O": 33, "Si": 24}, "shows_crystalline_order": false, "formation_energy_ev_per_atom": -2.203, "r2scan_gap_ev": 3.561, "hse06_gap_ev": 4.496, "relaxation": {"converged": true, "steps": 5, "energy_change_ev": -0.09, "largest_force_left_ev_per_angstrom": 0.04}, "structure_from_the_learned_potential": {"cubic_cell_side_angstrom": 10.113, "positions_angstrom": {"Al": [[4.812, 5.552, 4.972], [5.456, 4.915, 2.039], [8.407, 1.161, 4.562], [9.878, 5.538, 7.295], [1.891, 3.688, 7.946], [8.335, 3.915, 3.978], [6.421, 8.52, 5.127], [1.842, 0.323, 1.429]], "N": [[7.903, 9.377, 4.555], [7.372, 4.686, 2.251], [9.316, 2.452, 3.458], [9.263, 5.571, 3.771], [2.199, 5.871, 0.982], [3.413, 7.723, 8.41], [4.291, 5.63, 3.196], [5.062, 0.249, 2.278], [4.625, 4.538, 0.449], [5.555, 5.801, 8.125], [0.502, 0.734, 0.152], [9.475, 1.2, 6.135], [6.755, 1.895, 3.844], [3.201, 9.764, 0.338], [4.102, 1.46, 4.728], [1.755, 7.016, 3.538], [1.893, 3.284, 9.763], [0.967, 8.208, 10.074]], "O": [[6.266, 6.787, 5.62], [1.6, 1.855, 4.522], [5.487, 3.012, 8.485], [7.221, 4.443, 9.796], [9.499, 6.182, 1.056], [8.272, 3.595, 5.722], [0.737, 5.827, 5.888], [5.87, 8.694, 0.158], [7.827, 7.53, 2.488], [1.416, 4.275, 3.658], [4.82, 8.948, 4.616], [8.064, 2.439, 8.088], [3.707, 6.092, 6.17], [0.823, 9.036, 5.281], [2.106, 0.63, 6.653], [10.085, 9.054, 2.827], [6.19, 1.64, 6.386], [3.992, 7.816, 1.853], [8.243, 6.049, 7.341], [6.741, 8.24, 7.68], [7.804, 0.049, 2.045], [0.227, 9.409, 7.85], [6.844, 2.246, 1.139], [5.446, 3.923, 5.095], [0.527, 5.842, 8.833], [8.431, 9.079, 9.582], [9.381, 3.242, 0.663], [6.412, 0.517, 8.709], [1.46, 2.105, 1.982], [3.044, 5.023, 8.494], [0.15, 3.686, 7.41], [2.492, 9.721, 3.18], [2.815, 3.091, 6.622]], "Si": [[6.772, 6.622, 7.245], [0.77, 5.692, 4.28], [0.578, 0.046, 6.459], [0.728, 6.493, 0.182], [5.595, 2.323, 5.011], [0.661, 2.406, 0.442], [2.706, 1.811, 5.685], [1.261, 8.641, 3.788], [9.056, 2.69, 6.812], [8.409, 8.979, 2.997], [2.943, 4.61, 0.061], [10.011, 9.475, 9.451], [5.704, 4.463, 9.205], [2.558, 8.541, 9.468], [8.536, 6.06, 2.359], [3.888, 6.293, 7.743], [4.613, 9.143, 1.099], [4.163, 0.04, 3.755], [7.8, 3.559, 0.922], [6.531, 1.912, 7.938], [3.067, 6.55, 2.422], [6.597, 1.125, 2.328], [6.885, 9.142, 9.071], [0.834, 2.744, 3.443]]}}, "structure_relaxed_by_dft": {"cubic_cell_side_angstrom": 10.113, "positions_angstrom": {"Al": [[4.776, 5.515, 4.974], [5.46, 4.927, 2.025], [8.405, 1.179, 4.569], [9.888, 5.544, 7.311], [1.91, 3.647, 7.939], [8.359, 3.935, 3.99], [6.424, 8.496, 5.072], [1.84, 0.32, 1.398]], "N": [[7.892, 9.393, 4.538], [7.369, 4.704, 2.253], [9.321, 2.47, 3.472], [9.266, 5.587, 3.781], [2.214, 5.882, 0.979], [3.416, 7.698, 8.427], [4.304, 5.637, 3.191], [5.066, 0.24, 2.272], [4.64, 4.542, 0.434], [5.554, 5.78, 8.104], [0.481, 0.747, 0.143], [9.485, 1.213, 6.119], [6.733, 1.876, 3.845], [3.209, 9.79, 0.3], [4.099, 1.425, 4.747], [1.758, 7.02, 3.537], [1.883, 3.287, 9.766], [0.975, 8.23, 10.082]], "O": [[6.27, 6.789, 5.631], [1.586, 1.835, 4.527], [5.499, 3.006, 8.47], [7.241, 4.426, 9.784], [9.515, 6.227, 1.085], [8.27, 3.603, 5.73], [0.75, 5.824, 5.897], [5.867, 8.683, 0.166], [7.8, 7.544, 2.497], [1.421, 4.276, 3.687], [4.817, 8.926, 4.59], [8.069, 2.421, 8.077], [3.683, 6.09, 6.164], [0.805, 9.03, 5.281], [2.084, 0.633, 6.674], [10.083, 9.045, 2.821], [6.199, 1.619, 6.378], [3.979, 7.837, 1.847], [8.248, 6.053, 7.343], [6.743, 8.225, 7.706], [7.815, 0.07, 2.028], [0.218, 9.412, 7.85], [6.84, 2.268, 1.155], [5.426, 3.902, 5.111], [0.528, 5.868, 8.851], [8.426, 9.08, 9.589], [9.379, 3.253, 0.67], [6.406, 0.511, 8.715], [1.461, 2.104, 1.981], [3.049, 5.001, 8.486], [0.161, 3.684, 7.418], [2.486, 9.718, 3.176], [2.837, 3.077, 6.604]], "Si": [[6.778, 6.619, 7.254], [0.776, 5.69, 4.292], [0.563, 0.05, 6.457], [0.732, 6.511, 0.195], [5.586, 2.302, 5.016], [0.655, 2.416, 0.46], [2.698, 1.785, 5.686], [1.254, 8.64, 3.795], [9.066, 2.699, 6.808], [8.4, 8.994, 2.988], [2.946, 4.614, 0.051], [10.006, 9.476, 9.445], [5.72, 4.45, 9.189], [2.572, 8.538, 9.47], [8.54, 6.086, 2.374], [3.885, 6.279, 7.736], [4.601, 9.157, 1.084], [4.165, 0.028, 3.749], [7.807, 3.568, 0.933], [6.538, 1.902, 7.925], [3.072, 6.566, 2.419], [6.59, 1.129, 2.326], [6.88, 9.137, 9.081], [0.839, 2.749, 3.459]]}}, "run_times": ["a learned potential's quench at 7 K/ps in LAMMPS, 4 melts to a run, 4 runs (399 to 402 atoms): 3,073 to 5,787 s each on 4 vCPUs (AMD EPYC, Intel Xeon).", "a learned potential's quench of 6 small cells in LAMMPS (83 atoms): 258 s on 4 vCPUs (AMD EPYC).", "r²SCAN relaxation, 6 runs (78 to 83 atoms): 13 to 26 s each on 16 vCPUs (AMD EPYC, Intel Xeon).", "r²SCAN single point, 6 runs (78 to 83 atoms): 6 to 13 s each on 16 vCPUs (AMD EPYC, Intel Xeon).", "HSE06 single point, 6 runs (78 to 83 atoms): 13 to 21 s each on 16 vCPUs (AMD EPYC, Intel Xeon)."]}